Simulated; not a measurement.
{"material": "P2₁3 RhSi(110) on Pna2₁ ZnCl₂(010)", "family": "metals on semiconductors and insulators", "design": {"substrate": "ZnCl2", "film": "RhSi", "fit": 1}, "method": "One abrupt interface between two stoichiometric slabs in vacuum, at 0 K, with the film strained to the substrate. Indices are on the axes of each space group's standard setting. Each crystal was relaxed beforehand in r²SCAN+rVV10 in VASP. The learned potential PET-MAD ranked its faces and endings, and with D3 chose the arrangement, and but for magnetic metals and some other magnets set the film's thinning and inner displacements and each slab's far face, which DFT holds as they are. r²SCAN+rVV10 in our DFT code (PAW, 480 eV, dipole correction) relaxed up to 6 Å on each side of the interface, and the same atoms of each slab alone, for up to three pairs of endings. The values are those of the pair with the highest work of separation less the cost of its two cuts, which is the potential's less what the bare slabs gain in DFT. Band edges are those of the unstrained bulk crystals in HSE06, plus any spin–orbit shift from r²SCAN in VASP, lined up by the atoms' potentials in each slab's middle, and followed to the interface along any field there.", "check_against_measurements": {"summary": "The barriers were compared with published measurements on 249 pairs, whatever face was measured and with a pair's two barriers related by its measured gap, and were 0.45 eV off for electrons and 0.53 for holes (root mean square), with the largest misses on wide gaps. Their differences between two substrates under one metal beat predicting none, though for electrons only narrowly without the gaps of over 5 eV, but those between two metals on one substrate didn't: they were 0.44 eV off against 0.38, though 70% of those measured at 0.2 eV or more had the right sign. The works were compared with those of 62 pairs, mostly from liquid drops on ceramics or glass and then raised by 28% (the median by which the solid metals' calculated surface energies exceed their liquids' measured surface tensions), and were 0.76 J/m² too high on average, most of all on nitrides, SiC and diamond, and their differences were worse than predicting none (1.04 against 0.54 J/m²). The dipole is unchecked. Where two metals' barriers were calculated to differ by 0.65 eV or more, the measured difference was typically a third of that, so a ranking of metals is the calculation's, and may not hold in real contacts. The 25 electron barriers that were calculated at 0.6 eV or less, with 1.5 eV or more for holes, were 0.5 eV too low on average. About a fifth of the library was added after this comparison: most of its magnets, ordered alloys and semimetals, every crystal of over 24 atoms, and those with Pr, Nd or a noble gas. Eleven electron barriers with those metals, seven of them Cr's, were then 0.77 eV off, or 0.43 without Cr on BN, which was 2.2 eV too low. Three more were stopped unfinished.", "properties": {"electron barrier": {"bar": "missed, with an error in a change of substrate of 0.63 eV, against a bar of 0.40 and 1.31 for predicting no change", "least_change_taken_as_resolved": "0.65 eV"}, "hole barrier": {"bar": "missed, with an error in a change of substrate of 0.80 eV, against a bar of 0.40 and 1.71 for predicting no change", "least_change_taken_as_resolved": "0.8 eV"}}, "failed": {"a barrier's change between two metals on one substrate": "an error of 0.44 eV, against a bar of 0.40 and 0.38 for predicting no change", "work of separation": "an error in a change of 1.04 J/m², against a bar of 0.45 and 0.54 for predicting no change"}}, "known_limit": "Against measurements of liquid metals on crystals with a gap, this method's works of separation did worse than predicting no change. They are those of ideal, clean faces, and can be many times the measured ones, above all on diamond, SiC and nitrides.", "warnings": ["Nothing tests how far the two crystals would react in time, or whether this interface could be grown. Other faces, endings or oxygen contents can give very different values."], "caution": "Some of these results are doubtful; see the notes after them.", "substrate": {"formula": "ZnCl2", "space_group": "Pna2_1", "lattice_lengths_A": [6.367, 7.531, 6.056], "face": "(010)", "cells_in_the_ending": 1, "outer_planes_before_relaxing": "ZnCl₂, ZnCl₂ at 1.9 Å", "on_the_relaxed_bare_face": "each element's outermost atom lies at a depth of 0.0 Å for Cl and 1.6 Å for Zn", "hse06_gap_eV": 5.57, "r2scan_rvv10_gap_without_spin_orbit_coupling_eV": 4.61, "spin_orbit_coupling_included": true, "bare_ionisation_energy_eV": 9.33, "bare_electron_affinity_eV": 3.76}, "film": {"formula": "RhSi", "space_group": "P2_13", "lattice_lengths_A": [4.678, 4.678, 4.678], "face": "(110)", "cells_in_the_ending": 1, "outer_planes_before_relaxing": "Si, RhSi at 0.6 Å, Rh at 1.2 Å, Rh at 1.6 Å", "on_the_relaxed_bare_face": "each element's outermost atom lies at a depth of 0.0 Å for Si and 0.6 Å for Rh", "note": "The lattice lengths are the unstrained crystal's, and the bare levels the strained film's.", "bare_work_function_eV": 5.05}, "fit": "4 cells of RhSi(110) on 3 of ZnCl₂(010), with [1-10] along [100], in 115.7 Å² and 218 atoms; the film is strained by −2.9% and −3.8% in the plane and +3.4% along its normal", "values": {"electron_barrier_eV": 2.45, "hole_barrier_eV": 3.11, "work_of_separation_J_per_m2": 0.61, "shortest_distance_across_A": 2.11, "interface_dipole_eV": -1.17}, "standard_errors": {}, "definitions": {"electron_barrier_eV": "The substrate's conduction edge less the Fermi level.", "hole_barrier_eV": "The Fermi level less the substrate's valence edge.", "work_of_separation_J_per_m2": "The energy to part the interface into two relaxed slabs, with the film still strained.", "shortest_distance_across_A": "The shortest distance between an atom of the substrate and one of the film.", "interface_dipole_eV": "How far joining raises the film's levels against the substrate's, from where a common vacuum level puts them."}, "search": ["the learned potential PET-MAD, with D3's dispersion, relaxed 64 placings of 2 pairs of endings, and has a work of separation of 0.69 J/m² for this one", "ZnCl₂ ends, before relaxing and in one cell of its face, in ZnCl₂, ZnCl₂ at 1.9 Å", "RhSi ends, before relaxing and in one cell of its face, in Si, RhSi at 0.6 Å, Rh at 1.2 Å, Rh at 1.6 Å", "RhSi is chiral, and the search may have laid it in either hand"], "other_endings": ["in the same DFT with ZnCl₂ ending in another arrangement of the same planes, which ranks 0.07 J/m² behind: electron barrier 2.30 eV, hole barrier 3.27 eV, dipole −0.76 eV and work of separation 0.54 J/m², with a bare ionisation energy of 9.08 eV for ZnCl₂ and Si–Cl nearest across (its joined cell's furthest atom, of Zn, moved 1.31 Å; less sure, for a rearranged joined cell and the start of a reaction or of mixing)"], "bonding": "shortest distance across 2.11 Å (Si–Cl, the film's atom first); contacts within 1.17 times their covalent radii and 0.7 Å of both atoms' shortest: Si–Cl 1.7 per nm² at 2.11–2.24 Å, Si–Zn 1.7 per nm² at 2.38–2.59 Å, Rh–Zn 1.7 per nm² at 2.47–2.55 Å, Rh–Cl 0.9 per nm² at 2.67 Å", "structure": {"cell_A": [[0.0, 6.367, 0.0], [-18.167, 0.0, 0.0], [0.0, 0.0, 46.08]], "symbols": "Zn Cl Cl Cl Cl Zn Zn Cl Cl Cl Cl Zn Zn Cl Cl Cl Cl Zn Zn Cl Cl Cl Cl Zn Zn Cl Cl Cl Cl Zn Zn Cl Cl Cl Cl Zn Zn Cl Cl Cl Cl Zn Zn Cl Cl Cl Cl Zn Zn Cl Cl Cl Cl Zn Zn Cl Cl Cl Cl Zn Zn Cl Cl Cl Cl Zn Zn Cl Cl Cl Cl Zn Zn Cl Cl Cl Cl Zn Zn Cl Cl Cl Cl Zn Zn Cl Cl Cl Cl Zn Si Rh Si Rh Rh Rh Si Si Si Rh Si Rh Rh Rh Si Si Si Rh Si Rh Rh Rh Si Si Si Rh Si Rh Rh Rh Si Si Si Rh Si Rh Rh Rh Si Si Si Rh Si Rh Rh Rh Si Si Si Rh Si Rh Rh Rh Si Si Si Rh Si Rh Rh Rh Si Si Si Rh Si Rh Rh Rh Si Si Si Rh Si Rh Rh Rh Si Si Si Rh Si Rh Rh Rh Si Si Si Rh Si Rh Rh Rh Si Si Si Rh Si Rh Rh Rh Si Si Si Rh Si Rh Rh Rh Si Si Si Rh Si Rh Rh Rh Si Si Si Rh Si Rh Rh Rh Si Si", "substrate_atoms": 90, "positions_from_the_learned_potential_A": [[-9.53, 3.92, 7.62], [-11.33, 3.21, 6.78], [-8.41, 5.82, 7.3], [-8.29, 2.72, 9.09], [-11.35, 0.4, 9.16], [-9.07, 0.62, 9.16], [-6.05, 5.83, 11.08], [-8.33, 5.94, 11.05], [-11.36, 3.69, 11.11], [-11.36, 0.51, 12.96], [-8.34, 2.72, 12.97], [-6.07, 2.64, 12.98], [-9.1, 3.72, 14.86], [-11.37, 3.65, 14.87], [-8.33, 5.86, 14.88], [-8.33, 2.67, 16.72], [-11.37, 0.46, 16.73], [-9.1, 0.54, 16.74], [-6.07, 5.83, 18.62], [-8.34, 5.9, 18.64], [-11.36, 3.69, 18.64], [-11.39, 0.5, 20.51], [-8.33, 2.77, 20.46], [-6.05, 2.65, 20.52], [-9.14, 3.88, 22.26], [-11.4, 3.64, 22.39], [-8.3, 5.97, 22.4], [-8.43, 2.8, 24.15], [-11.4, 0.19, 24.32], [-9.17, 0.58, 24.27], [-3.48, 3.92, 7.62], [-5.27, 3.21, 6.78], [-2.35, 5.82, 7.3], [-2.23, 2.72, 9.09], [-5.29, 0.4, 9.16], [-3.01, 0.62, 9.16], [-18.16, 5.83, 11.08], [-2.27, 5.94, 11.05], [-5.31, 3.69, 11.11], [-5.3, 0.51, 12.96], [-2.28, 2.72, 12.97], [-0.01, 2.64, 12.98], [-3.04, 3.72, 14.86], [-5.31, 3.65, 14.87], [-2.27, 5.86, 14.88], [-2.27, 2.67, 16.72], [-5.31, 0.46, 16.73], [-3.04, 0.54, 16.74], [-0.01, 5.83, 18.62], [-2.28, 5.9, 18.64], [-5.3, 3.69, 18.64], [-5.32, 0.51, 20.51], [-2.28, 2.71, 20.5], [-18.16, 2.65, 20.51], [-3.01, 3.65, 22.41], [-5.3, 3.6, 22.45], [-2.34, 5.84, 22.5], [-2.28, 2.58, 24.26], [-5.15, 0.17, 24.79], [-1.76, 0.25, 24.55], [-15.59, 3.92, 7.62], [-17.38, 3.21, 6.78], [-14.46, 5.82, 7.3], [-14.34, 2.72, 9.09], [-17.4, 0.4, 9.16], [-15.13, 0.62, 9.16], [-12.11, 5.83, 11.08], [-14.38, 5.94, 11.05], [-17.42, 3.69, 11.11], [-17.41, 0.51, 12.96], [-14.4, 2.72, 12.97], [-12.12, 2.64, 12.98], [-15.15, 3.72, 14.86], [-17.42, 3.65, 14.87], [-14.39, 5.86, 14.88], [-14.39, 2.67, 16.72], [-17.42, 0.46, 16.73], [-15.15, 0.54, 16.74], [-12.12, 5.83, 18.62], [-14.4, 5.9, 18.64], [-17.41, 3.69, 18.64], [-17.43, 0.51, 20.51], [-14.42, 2.71, 20.52], [-12.15, 2.63, 20.49], [-15.16, 3.67, 22.43], [-17.45, 3.71, 22.41], [-14.45, 5.82, 22.57], [-14.42, 2.6, 24.29], [-17.47, 0.67, 24.11], [-14.92, 0.33, 24.61], [-10.84, 1.74, 39.3], [-8.58, 2.32, 38.76], [-9.91, 4.28, 38.76], [-12.13, 4.79, 38.07], [-9.9, 0.08, 37.84], [-10.79, 2.6, 37.01], [-12.22, 0.62, 37.24], [-8.51, 3.25, 36.48], [-10.8, 4.89, 36.06], [-8.55, 5.5, 35.41], [-9.94, 1.08, 35.43], [-12.2, 1.68, 34.72], [-9.92, 3.29, 34.35], [-10.82, 5.85, 33.72], [-12.22, 3.86, 33.7], [-8.54, 0.09, 33.1], [-10.81, 1.69, 32.64], [-8.55, 2.3, 32.02], [-9.95, 4.29, 32.05], [-12.19, 4.86, 31.38], [-9.93, 0.1, 31.02], [-10.82, 2.65, 30.32], [-12.21, 0.69, 30.33], [-8.53, 3.26, 29.69], [-10.8, 4.91, 29.2], [-8.56, 5.55, 28.68], [-9.96, 1.14, 28.48], [-12.19, 1.7, 27.95], [-9.85, 3.34, 27.66], [-10.95, 5.81, 26.89], [-12.18, 3.84, 27.0], [-8.48, 0.09, 26.47], [-15.39, 1.74, 39.3], [-13.12, 2.32, 38.76], [-14.45, 4.28, 38.76], [-16.67, 4.79, 38.07], [-14.45, 0.08, 37.84], [-15.34, 2.6, 37.01], [-16.76, 0.62, 37.24], [-13.06, 3.25, 36.48], [-15.34, 4.89, 36.06], [-13.09, 5.5, 35.41], [-14.48, 1.08, 35.43], [-16.74, 1.68, 34.72], [-14.47, 3.29, 34.35], [-15.36, 5.85, 33.72], [-16.76, 3.86, 33.7], [-13.08, 0.09, 33.1], [-15.35, 1.69, 32.64], [-13.09, 2.3, 32.02], [-14.49, 4.29, 32.05], [-16.73, 4.85, 31.39], [-14.47, 0.1, 31.03], [-15.37, 2.64, 30.33], [-16.76, 0.69, 30.32], [-13.07, 3.27, 29.69], [-15.35, 4.88, 29.27], [-13.11, 5.56, 28.73], [-14.52, 1.16, 28.55], [-16.72, 1.72, 27.91], [-14.41, 3.36, 27.66], [-15.44, 5.83, 26.94], [-16.72, 3.87, 26.93], [-13.19, 0.12, 26.53], [-1.76, 1.74, 39.3], [-17.66, 2.32, 38.76], [-0.82, 4.28, 38.76], [-3.05, 4.79, 38.07], [-0.82, 0.08, 37.84], [-1.71, 2.6, 37.01], [-3.13, 0.62, 37.24], [-17.6, 3.25, 36.48], [-1.71, 4.89, 36.06], [-17.63, 5.5, 35.41], [-0.85, 1.08, 35.43], [-3.11, 1.68, 34.72], [-0.84, 3.29, 34.35], [-1.73, 5.85, 33.72], [-3.14, 3.86, 33.7], [-17.62, 0.09, 33.1], [-1.73, 1.69, 32.64], [-17.63, 2.3, 32.02], [-0.87, 4.29, 32.05], [-3.11, 4.86, 31.38], [-0.84, 0.1, 31.03], [-1.72, 2.65, 30.33], [-3.12, 0.69, 30.33], [-17.61, 3.27, 29.68], [-1.68, 4.88, 29.27], [-17.62, 5.56, 28.72], [-0.84, 1.17, 28.52], [-3.06, 1.72, 27.96], [-0.76, 3.37, 27.66], [-1.71, 5.85, 26.91], [-3.06, 3.85, 26.94], [-17.63, 0.16, 26.36], [-6.3, 1.74, 39.3], [-4.04, 2.32, 38.76], [-5.37, 4.28, 38.76], [-7.59, 4.79, 38.07], [-5.36, 0.08, 37.84], [-6.25, 2.6, 37.01], [-7.68, 0.62, 37.24], [-3.97, 3.25, 36.48], [-6.25, 4.89, 36.06], [-4.01, 5.5, 35.41], [-5.39, 1.08, 35.43], [-7.66, 1.68, 34.72], [-5.38, 3.29, 34.35], [-6.28, 5.85, 33.72], [-7.68, 3.86, 33.7], [-4.0, 0.09, 33.1], [-6.27, 1.69, 32.64], [-4.0, 2.3, 32.02], [-5.41, 4.29, 32.05], [-7.65, 4.86, 31.36], [-5.38, 0.1, 31.0], [-6.26, 2.66, 30.35], [-7.68, 0.7, 30.32], [-3.98, 3.26, 29.7], [-6.23, 4.9, 29.25], [-3.95, 5.54, 28.7], [-5.39, 1.15, 28.56], [-7.61, 1.7, 27.98], [-5.28, 3.34, 27.68], [-6.28, 5.79, 27.01], [-7.6, 3.83, 26.99], [-3.89, 0.13, 26.49]], "relaxed_positions_A": [[-9.53, 3.92, 7.62], [-11.33, 3.21, 6.78], [-8.41, 5.82, 7.3], [-8.29, 2.72, 9.09], [-11.35, 0.4, 9.16], [-9.07, 0.62, 9.16], [-6.05, 5.83, 11.08], [-8.33, 5.94, 11.05], [-11.36, 3.69, 11.11], [-11.36, 0.51, 12.96], [-8.34, 2.72, 12.97], [-6.07, 2.64, 12.98], [-9.1, 3.72, 14.86], [-11.37, 3.65, 14.87], [-8.33, 5.86, 14.88], [-8.33, 2.67, 16.72], [-11.37, 0.46, 16.73], [-9.1, 0.54, 16.74], [-6.07, 5.83, 18.62], [-8.34, 5.9, 18.64], [-11.36, 3.69, 18.64], [-11.37, 0.53, 20.47], [-8.36, 2.8, 20.47], [-6.09, 2.66, 20.52], [-9.19, 3.84, 22.32], [-11.46, 3.78, 22.33], [-8.43, 5.94, 22.56], [-8.54, 2.68, 24.16], [-11.73, 0.59, 23.98], [-9.54, 0.51, 24.39], [-3.48, 3.92, 7.62], [-5.27, 3.21, 6.78], [-2.35, 5.82, 7.3], [-2.23, 2.72, 9.09], [-5.29, 0.4, 9.16], [-3.01, 0.62, 9.16], [-18.16, 5.83, 11.08], [-2.27, 5.94, 11.05], [-5.31, 3.69, 11.11], [-5.3, 0.51, 12.96], [-2.28, 2.72, 12.97], [-0.01, 2.64, 12.98], [-3.04, 3.72, 14.86], [-5.31, 3.65, 14.87], [-2.27, 5.86, 14.88], [-2.27, 2.67, 16.72], [-5.31, 0.46, 16.73], [-3.04, 0.54, 16.74], [-0.01, 5.83, 18.62], [-2.28, 5.9, 18.64], [-5.3, 3.69, 18.64], [-5.35, 0.51, 20.51], [-2.32, 2.7, 20.44], [-18.21, 2.65, 20.49], [-3.04, 3.62, 22.38], [-5.32, 3.6, 22.45], [-2.34, 5.79, 22.47], [-2.2, 2.53, 24.17], [-5.14, 0.32, 24.76], [-1.81, 0.18, 24.54], [-15.59, 3.92, 7.62], [-17.38, 3.21, 6.78], [-14.46, 5.82, 7.3], [-14.34, 2.72, 9.09], [-17.4, 0.4, 9.16], [-15.13, 0.62, 9.16], [-12.11, 5.83, 11.08], [-14.38, 5.94, 11.05], [-17.42, 3.69, 11.11], [-17.41, 0.51, 12.96], [-14.4, 2.72, 12.97], [-12.12, 2.64, 12.98], [-15.15, 3.72, 14.86], [-17.42, 3.65, 14.87], [-14.39, 5.86, 14.88], [-14.39, 2.67, 16.72], [-17.42, 0.46, 16.73], [-15.15, 0.54, 16.74], [-12.12, 5.83, 18.62], [-14.4, 5.9, 18.64], [-17.41, 3.69, 18.64], [-17.44, 0.52, 20.5], [-14.44, 2.71, 20.49], [-12.16, 2.65, 20.5], [-15.2, 3.7, 22.37], [-17.49, 3.7, 22.37], [-14.57, 5.87, 22.49], [-14.5, 2.67, 24.26], [-17.46, 0.65, 24.13], [-14.84, 0.37, 24.59], [-10.8, 1.72, 39.34], [-8.54, 2.31, 38.8], [-9.87, 4.26, 38.8], [-12.09, 4.77, 38.11], [-9.86, 0.06, 37.87], [-10.75, 2.58, 37.05], [-12.18, 0.61, 37.28], [-8.47, 3.23, 36.52], [-10.75, 4.87, 36.1], [-8.51, 5.48, 35.45], [-9.9, 1.07, 35.47], [-12.16, 1.66, 34.76], [-9.88, 3.28, 34.39], [-10.78, 5.83, 33.76], [-12.18, 3.84, 33.73], [-8.5, 0.07, 33.14], [-10.77, 1.68, 32.68], [-8.5, 2.28, 32.06], [-9.91, 4.27, 32.09], [-12.15, 4.84, 31.41], [-9.89, 0.08, 31.02], [-10.79, 2.63, 30.35], [-12.17, 0.66, 30.34], [-8.49, 3.25, 29.72], [-10.77, 4.88, 29.26], [-8.51, 5.52, 28.71], [-9.93, 1.13, 28.55], [-12.14, 1.69, 27.92], [-9.8, 3.33, 27.69], [-10.83, 5.78, 27.0], [-12.13, 3.81, 26.93], [-8.49, 0.06, 26.48], [-15.34, 1.72, 39.34], [-13.08, 2.31, 38.8], [-14.41, 4.26, 38.8], [-16.63, 4.77, 38.11], [-14.41, 0.06, 37.87], [-15.3, 2.58, 37.05], [-16.72, 0.61, 37.28], [-13.01, 3.23, 36.52], [-15.3, 4.87, 36.1], [-13.05, 5.48, 35.45], [-14.44, 1.07, 35.47], [-16.7, 1.66, 34.76], [-14.42, 3.28, 34.39], [-15.32, 5.83, 33.76], [-16.72, 3.84, 33.73], [-13.04, 0.07, 33.14], [-15.31, 1.68, 32.68], [-13.05, 2.28, 32.06], [-14.45, 4.27, 32.09], [-16.69, 4.83, 31.42], [-14.42, 0.08, 31.03], [-15.34, 2.62, 30.35], [-16.7, 0.66, 30.32], [-13.04, 3.25, 29.71], [-15.31, 4.87, 29.27], [-13.06, 5.54, 28.7], [-14.47, 1.14, 28.53], [-16.67, 1.69, 27.87], [-14.34, 3.35, 27.69], [-15.37, 5.81, 26.9], [-16.68, 3.83, 26.9], [-13.05, 0.05, 26.43], [-1.72, 1.72, 39.34], [-17.62, 2.31, 38.8], [-0.78, 4.26, 38.8], [-3.01, 4.77, 38.11], [-0.78, 0.06, 37.87], [-1.67, 2.58, 37.05], [-3.09, 0.61, 37.28], [-17.56, 3.23, 36.52], [-1.67, 4.87, 36.1], [-17.59, 5.48, 35.45], [-0.81, 1.07, 35.47], [-3.07, 1.66, 34.76], [-0.8, 3.28, 34.39], [-1.69, 5.83, 33.76], [-3.1, 3.84, 33.73], [-17.58, 0.07, 33.14], [-1.69, 1.68, 32.68], [-17.59, 2.28, 32.06], [-0.83, 4.27, 32.09], [-3.06, 4.84, 31.42], [-0.77, 0.08, 31.01], [-1.69, 2.62, 30.36], [-3.07, 0.66, 30.34], [-17.57, 3.26, 29.7], [-1.65, 4.87, 29.28], [-17.56, 5.56, 28.65], [-0.81, 1.15, 28.53], [-3.02, 1.7, 27.96], [-0.7, 3.35, 27.69], [-1.69, 5.84, 26.9], [-3.02, 3.84, 26.94], [-17.59, 0.11, 26.31], [-6.26, 1.72, 39.34], [-4.0, 2.31, 38.8], [-5.33, 4.26, 38.8], [-7.55, 4.77, 38.11], [-5.32, 0.06, 37.87], [-6.21, 2.58, 37.05], [-7.63, 0.61, 37.28], [-3.93, 3.23, 36.52], [-6.21, 4.87, 36.1], [-3.96, 5.48, 35.45], [-5.35, 1.07, 35.47], [-7.61, 1.66, 34.76], [-5.34, 3.28, 34.39], [-6.23, 5.83, 33.76], [-7.64, 3.84, 33.73], [-3.96, 0.07, 33.14], [-6.23, 1.68, 32.68], [-3.96, 2.28, 32.06], [-5.37, 4.27, 32.09], [-7.61, 4.85, 31.41], [-5.33, 0.08, 30.99], [-6.23, 2.64, 30.37], [-7.63, 0.67, 30.35], [-3.93, 3.25, 29.72], [-6.2, 4.88, 29.26], [-3.92, 5.54, 28.66], [-5.37, 1.13, 28.58], [-7.58, 1.69, 27.99], [-5.23, 3.33, 27.69], [-6.26, 5.79, 27.0], [-7.56, 3.8, 26.95], [-3.87, 0.14, 26.44]], "largest_force_eV_per_A": 0.052}, "notes_on_the_results": {"warnings": ["The joined cell has rearranged, moving an atom of Zn in ZnCl₂ by 1.3 Å, and another search could end elsewhere.", "The crystals have begun to react or mix, and the values include that. These atoms have lost at least half of their shortest bonds to their own crystal, and are bonded to the other: 1 Cl of ZnCl₂ (from Zn to Si).", "Alone, the slab of ZnCl₂ has rearranged, moving an atom of Cl by 3.1 Å. Its bare levels are that slab's, and the work is measured against it."]}, "run_times": ["structure search with the learned potential PET-MAD and D3 (218 atoms): 707 s on 16 vCPUs (AMD EPYC).", "r²SCAN+rVV10 potentials and edges of a bulk crystal in our DFT code (12 atoms): 7 s on 16 vCPUs (AMD EPYC).", "HSE06 band edges of a bulk crystal in our DFT code (12 atoms): 11 s on 16 vCPUs (AMD EPYC).", "r²SCAN+rVV10 relaxation of a slab in our DFT code, 5 runs (90 to 218 atoms): 106 to 2,159 s each on 16 vCPUs (Intel Xeon).", "r²SCAN+rVV10 single point of a slab in our DFT code, 2 runs (218 atoms): 302 to 406 s each on 60 vCPUs (AMD EPYC, Intel Xeon).", "r²SCAN+rVV10 single point of a slab in our DFT code, 3 runs (90 to 128 atoms): 184 to 317 s each on 16 vCPUs (Intel Xeon)."]}